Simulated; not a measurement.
{"material": "amorphous Si₈₆Y₁₄ oxynitride with 9% N", "family": "silicate, aluminate and oxynitride glasses", "design": {"Al": 0, "Mg": 0, "Sr": 0, "La": 0, "Y": 14, "Sc": 0, "Ta": 0, "Ti": 0, "nitrogen": 9}, "nominal_atomic_percent": {"Si": 30.21, "Y": 4.92, "O": 59.03, "N": 5.84}, "method": "One small cell of this glass, which a learned potential quenched from the melt. r²SCAN in the DFT code relaxed the atoms without spin, in a cell whose volume the potential had set, and HSE06 was run on the result. A gap lies between a cell's highest filled and lowest empty levels at Γ, so tail and defect states count. The formation energy is from the elements' crystals and O₂ and N₂ molecules, with no correction. The quench is many orders of magnitude faster than any real melt's, and the glass has no hydrogen or pores, so a deposited film may be denser or lighter. This composition may crystallise, unmix or lose nitrogen when it is really melted.", "check_against_measurements": "None of these values has been checked against measurements.", "atoms_in_the_cell": {"N": 4, "O": 48, "Si": 24, "Y": 4}, "shows_crystalline_order": false, "formation_energy_ev_per_atom": -2.848, "r2scan_gap_ev": 4.436, "hse06_gap_ev": 5.378, "relaxation": {"converged": true, "steps": 7, "energy_change_ev": -0.105, "largest_force_left_ev_per_angstrom": 0.053}, "structure_from_the_learned_potential": {"cubic_cell_side_angstrom": 10.437, "positions_angstrom": {"N": [[9.576, 4.567, 0.97], [8.13, 3.672, 5.965], [5.884, 0.509, 1.657], [0.854, 7.97, 6.345]], "O": [[6.718, 7.176, 2.521], [7.658, 10.184, 3.427], [0.33, 2.33, 0.907], [6.893, 6.93, 10.297], [10.02, 9.831, 4.449], [6.487, 8.325, 7.969], [7.621, 9.102, 0.97], [8.477, 1.23, 5.483], [6.588, 5.85, 4.825], [8.349, 10.358, 8.066], [1.822, 0.93, 4.352], [8.842, 0.722, 1.251], [3.452, 0.214, 0.619], [2.513, 9.547, 8.74], [7.538, 4.74, 2.672], [1.784, 6.287, 4.506], [5.459, 1.218, 9.518], [9.124, 7.142, 1.333], [2.701, 2.509, 6.224], [4.921, 5.284, 2.862], [0.168, 5.578, 7.398], [0.727, 3.881, 9.322], [8.953, 6.368, 5.631], [8.822, 2.716, 9.376], [1.068, 6.429, 1.881], [0.782, 0.229, 10.119], [2.584, 5.481, 8.561], [5.196, 9.006, 10.108], [3.598, 7.723, 5.781], [8.957, 2.761, 3.336], [9.145, 7.911, 7.748], [7.781, 9.155, 5.814], [0.411, 6.456, 9.809], [4.166, 2.999, 1.653], [2.924, 1.763, 9.091], [4.426, 4.39, 5.965], [0.81, 10.422, 2.195], [4.601, 3.859, 9.199], [6.932, 5.69, 7.315], [0.233, 2.788, 5.299], [10.201, 4.953, 3.505], [1.979, 8.81, 3.973], [4.795, 2.007, 4.664], [0.768, 0.78, 6.843], [5.074, 2.196, 7.29], [4.771, 6.579, 8.933], [3.616, 5.422, 0.63], [2.387, 4.425, 2.823]], "Si": [[8.482, 10.181, 4.779], [3.789, 4.505, 1.985], [1.263, 5.524, 3.217], [10.428, 0.777, 1.049], [6.413, 5.737, 3.213], [4.275, 2.819, 5.929], [1.382, 1.752, 5.755], [9.981, 3.328, 10.292], [5.854, 7.747, 9.363], [9.069, 4.215, 2.582], [10.043, 6.926, 6.678], [10.278, 6.142, 0.863], [7.476, 0.014, 1.841], [2.435, 0.328, 9.746], [7.585, 7.538, 1.2], [2.096, 7.72, 5.234], [9.078, 2.725, 4.983], [5.105, 0.085, 0.251], [4.435, 2.289, 8.805], [0.986, 5.346, 8.744], [1.016, 10.059, 3.754], [7.894, 8.954, 7.432], [3.891, 5.293, 9.5], [7.737, 5.304, 5.992]], "Y": [[4.976, 6.292, 6.522], [0.502, 9.504, 7.966], [4.081, 1.303, 2.832], [7.71, 2.057, 7.705]]}}, "structure_relaxed_by_dft": {"cubic_cell_side_angstrom": 10.437, "positions_angstrom": {"N": [[9.59, 4.538, 0.987], [8.13, 3.657, 5.96], [5.933, 0.542, 1.613], [0.845, 7.977, 6.322]], "O": [[6.677, 7.132, 2.517], [7.649, 10.203, 3.431], [0.352, 2.318, 0.877], [6.898, 6.935, 10.293], [10.021, 9.876, 4.438], [6.474, 8.285, 7.921], [7.607, 9.073, 1.003], [8.453, 1.221, 5.5], [6.581, 5.825, 4.841], [8.268, 10.367, 8.063], [1.882, 0.92, 4.371], [8.878, 0.686, 1.243], [3.502, 0.217, 0.589], [2.552, 9.541, 8.703], [7.571, 4.725, 2.7], [1.798, 6.273, 4.517], [5.453, 1.263, 9.487], [9.098, 7.11, 1.371], [2.688, 2.537, 6.246], [4.929, 5.213, 2.889], [0.134, 5.607, 7.424], [0.709, 3.887, 9.308], [8.948, 6.344, 5.624], [8.813, 2.691, 9.386], [1.053, 6.427, 1.914], [0.83, 0.182, 10.135], [2.556, 5.541, 8.595], [5.264, 9.041, 10.063], [3.59, 7.771, 5.758], [8.954, 2.717, 3.328], [9.136, 7.929, 7.731], [7.79, 9.134, 5.793], [0.386, 6.451, 9.847], [4.137, 2.973, 1.64], [2.913, 1.745, 9.065], [4.342, 4.487, 6.026], [0.844, 0.017, 2.214], [4.541, 3.878, 9.187], [6.94, 5.652, 7.327], [0.219, 2.741, 5.291], [10.213, 4.907, 3.529], [1.96, 8.799, 3.95], [4.774, 2.163, 4.63], [0.798, 0.746, 6.835], [5.066, 2.256, 7.268], [4.763, 6.593, 8.932], [3.621, 5.416, 0.653], [2.387, 4.416, 2.828]], "Si": [[8.484, 10.19, 4.781], [3.785, 4.477, 1.998], [1.263, 5.509, 3.24], [0.034, 0.764, 1.043], [6.416, 5.697, 3.233], [4.241, 2.916, 5.931], [1.395, 1.741, 5.759], [9.985, 3.316, 10.285], [5.872, 7.738, 9.343], [9.088, 4.179, 2.598], [10.032, 6.936, 6.658], [10.267, 6.125, 0.896], [7.502, 0.004, 1.84], [2.47, 0.298, 9.725], [7.561, 7.51, 1.222], [2.097, 7.721, 5.216], [9.067, 2.7, 4.979], [5.142, 0.116, 0.215], [4.402, 2.311, 8.779], [0.96, 5.368, 8.762], [1.031, 10.079, 3.771], [7.882, 8.954, 7.415], [3.867, 5.317, 9.513], [7.738, 5.285, 6.009]], "Y": [[5.006, 6.37, 6.502], [0.524, 9.487, 7.963], [4.148, 1.301, 2.851], [7.668, 2.08, 7.713]]}}, "run_times": ["a learned potential's quench at 7 K/ps in LAMMPS, 4 melts to a run, 4 runs (399 to 401 atoms): 3,589 to 6,549 s each on 4 vCPUs (AMD EPYC).", "a learned potential's quench of 6 small cells in LAMMPS (80 atoms): 354 s on 4 vCPUs (AMD EPYC).", "r²SCAN relaxation, 6 runs (77 to 82 atoms): 34 to 54 s each on 16 vCPUs (Intel Xeon).", "r²SCAN single point, 6 runs (77 to 82 atoms): 6 to 10 s each on 16 vCPUs (Intel Xeon).", "HSE06 single point, 6 runs (77 to 82 atoms): 14 to 32 s each on 16 vCPUs (Intel Xeon)."]}